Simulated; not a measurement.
{"material": "Fm-3m CoO(100) on P-4m2 InGaAs₂(001) [zincblende (100)]", "family": "junctions of semiconductors and insulators", "design": {"substrate": "InGaAs2", "film": "CoO", "fit": 1}, "method": "One abrupt interface between two stoichiometric slabs in vacuum, at 0 K, with the film strained to the substrate. Indices are on the axes of each space group's standard setting. Each crystal was relaxed beforehand in r²SCAN+rVV10 in VASP. The learned potential PET-MAD ranked its faces and endings, and with D3 chose the arrangement, and but for magnetic metals and some other magnets set the film's thinning and inner displacements and each slab's far face, which DFT holds as they are. r²SCAN+rVV10 in our DFT code (PAW, 480 eV, dipole correction) relaxed up to 6 Å on each side of the interface, and the same atoms of each slab alone, for up to three pairs of endings. The values are those of the pair with the highest work of separation less the cost of its two cuts, which is the potential's less what the bare slabs gain in DFT. A further search with PET-MAD and D3 then tried InGaAs₂(001) with endings that keep alternate atoms of a plane, as on a chessboard. Its best pair of endings was relaxed in the same way, with its next if that was within 0.5 J/m², unless the potential put them over 1.5 J/m² behind the first search's best. They're ranked against single points of the first search's leading pair on that build, whose relaxed bare film they use where they share it. In that ranking the cuts' costs are from the bare slabs' DFT energies. Any lead of under 0.4 J/m² then counts as a tie, as does one against a further pair that rests on the cost of a slab whose two faces are unlike. Band edges are those of the unstrained bulk crystals in HSE06, plus any spin–orbit shift, lined up by the atoms' potentials in each slab's middle, and followed to the interface along any field there. The spin–orbit shifts of InGaAs₂ are from r²SCAN in VASP.", "check_against_measurements": {"summary": "The valence offsets were compared with published measurements on 103 pairs, whatever face was measured, and the conduction offsets on 40, many of them derived from measured gaps. They were 0.91 and 0.93 eV off (root mean square). Half of the valence offsets were within 0.38 eV, but 19 missed by over 1 eV, and the worst by 3.9 eV. Sorted afterwards, those with a face that is said to be made neutral by a partly filled plane, or with a warning of a field, did no better than predicting no change, and those with a gap of over 6 eV were about 1.2 eV off. The work and the dipole are unchecked. About a fifth of the library was added after this comparison: most of its magnets, ordered alloys and semimetals, every crystal of over 24 atoms, and those with Pr, Nd or a noble gas.", "properties": {"valence offset": {"bar": "missed, with a mean error in a change of 0.92 eV, against a bar of 0.35 and 1.76 for predicting no change", "least_change_taken_as_resolved": "0.95 eV"}, "conduction offset": {"bar": "missed, with a mean error in a change of 0.70 eV, against a bar of 0.35 and 1.42 for predicting no change", "least_change_taken_as_resolved": "0.95 eV"}}}, "known_limit": "Our DFT code often warns that a k-mesh, which is shifted off Γ, lacks the crystal's symmetry. For 107 bulk crystals with that warning, the HSE06 gaps were within 0.1 eV of VASP's. Its effect on the slabs is untested.", "warnings": ["HSE06 can miss a magnet's gap by over 1 eV. It makes those of iron(III)'s and chromium(III)'s oxides too wide, and those of manganese(II)'s compounds too narrow.", "Under this face, InGaAs₂'s ordered cell has planes with unlike shares of In and Ga, where a random alloy's are alike. So its bare levels and the values belong to this ordering and ending, and needn't be the alloy's.", "InGaAs₂ is a small ordered cell, which stands for a crystal whose mixed atoms are usually disordered. Its gap and band edges may differ from a random one's by a few tenths of an eV.", "Nothing tests how far the two crystals would react in time, or whether this interface could be grown. Other faces, endings or oxygen contents can give very different values."], "caution": "Some of these results are doubtful; see the notes after them.", "substrate": {"formula": "InGaAs2", "space_group": "P-4m2", "lattice_lengths_A": [4.129, 4.129, 5.929], "face": "(001)", "cells_in_the_ending": 2, "outer_planes_before_relaxing": "Ga, As₂ at 1.4 Å, In₂ at 3.0 Å", "on_the_relaxed_bare_face": "each element's outermost atom lies at a depth of 0.0 Å for Ga, 0.0 Å for As and 1.7 Å for In", "hse06_gap_eV": 0.56, "r2scan_rvv10_gap_without_spin_orbit_coupling_eV": 0.33, "spin_orbit_coupling_included": true, "bare_ionisation_energy_eV": 4.89, "bare_electron_affinity_eV": 4.33}, "film": {"formula": "CoO", "space_group": "Fm-3m", "lattice_lengths_A": [4.215, 4.215, 4.215], "face": "(100)", "cells_in_the_ending": 1, "outer_planes_before_relaxing": "Co₂O₂, Co₂O₂ at 2.1 Å", "on_the_relaxed_bare_face": "each element's outermost atom lies at a depth of 0.0 Å for O and 0.0 Å for Co", "space_group_note": "The group is that without the spins. The cell was relaxed in a magnetic order of lower symmetry.", "note": "The lattice lengths are the unstrained crystal's, and the bare levels the strained film's.", "hse06_gap_eV": 3.61, "r2scan_rvv10_gap_without_spin_orbit_coupling_eV": 0.82, "spin_orbit_coupling_included": false, "bare_ionisation_energy_eV": 5.25, "bare_electron_affinity_eV": 1.64}, "fit": "2 cells of CoO(100) on 2 of InGaAs₂(001), with [011] along [110], in 34.1 Å² and 120 atoms; the film is strained by −2.0% and −2.1% in the plane and +1.5% along its normal", "values": {"valence_offset_eV": -1.33, "conduction_offset_eV": 1.72, "work_of_separation_J_per_m2": 1.03, "shortest_distance_across_A": 1.95, "interface_dipole_eV": -0.97, "alignment": "straddling (type I), with the lower conduction edge in InGaAs₂ and the higher valence edge in InGaAs₂"}, "standard_errors": {"work_of_separation_J_per_m2": 0.04, "valence_offset_eV": 0.09, "conduction_offset_eV": 0.09, "interface_dipole_eV": 0.27, "shortest_distance_across_A": 0.15}, "definitions": {"valence_offset_eV": "The film's valence edge less the substrate's.", "conduction_offset_eV": "The film's conduction edge less the substrate's.", "work_of_separation_J_per_m2": "The energy to part the interface into two relaxed slabs, with the film still strained.", "shortest_distance_across_A": "The shortest distance between an atom of the substrate and one of the film.", "interface_dipole_eV": "How far joining raises the film's levels against the substrate's, from where a common vacuum level puts them.", "standard_errors": "Rough allowances for tied endings, a field in a slab, charge in r²SCAN's bands or a semimetal's gap on the k-mesh. They aren't statistical, and leave out the method's own error."}, "search": ["the learned potential PET-MAD, with D3's dispersion, relaxed 32 placings of 2 pairs of endings in its first search and 32 more in its further one, and has a work of separation of 0.77 J/m² for the reported placing", "InGaAs₂(001) is made neutral by a partly filled outer plane, and ends, before relaxing and in 2 cells of its face, in Ga, As₂ at 1.4 Å, In₂ at 3.0 Å", "CoO ends, before relaxing and in one cell of its face, in Co₂O₂, Co₂O₂ at 2.1 Å", "InGaAs₂'s indices are on its ordered cell's axes, and its (001) is the (100) face of its parent zincblende", "the potential has no spin, and was given Mg in place of Co"], "other_endings": null, "bonding": "shortest distance across 1.95 Å (O–Ga, the film's atom first); contacts within 1.17 times their covalent radii and 0.7 Å of both atoms' shortest: O–Ga 2.9 per nm² at 1.95 Å, Co–As 5.9 per nm² at 2.63–2.65 Å", "magnetism": ["bulk CoO is antiferromagnetic, with 2.6 µB on Co, which came lowest from 3 collinear starts in VASP's r²SCAN before it was relaxed; longer and non-collinear orders weren't tried, and the real crystal's may differ", "in our DFT code's spheres, which differ from VASP's, its magnetic atoms nearest the interface have 2.4 µB on Co, against 2.4 µB on Co at the bare face; inside the slab they have 2.5 µB on Co", "CoO's cells are counted as magnetic ones, and its slab's moments needn't cancel", "with spins started as in the bulk, the joined cell has 0.0 µB, and its parts 0.0"], "moments_of_the_structures_atoms_bohr_magnetons": [0.0, -0.0, 0.0, 0.0, -0.0, -0.0, 0.0, -0.0, 0.0, -0.0, 0.0, 0.0, -0.0, -0.0, 0.0, -0.0, 0.0, -0.0, 0.0, 0.0, -0.0, -0.0, 0.0, -0.0, 0.0, -0.0, 0.0, 0.0, -0.0, -0.01, 0.02, 0.0, 2.46, 0.04, -2.46, -0.04, 2.47, -0.01, -2.47, 0.01, 2.47, 0.0, -2.47, -0.0, 2.47, -0.0, -2.47, 0.0, 2.47, 0.0, -2.47, -0.0, 2.47, 0.0, -2.47, -0.0, 2.47, 0.0, -2.47, 0.0, 2.48, -0.0, -2.48, 0.0, 2.48, -0.0, -2.47, 0.0, 2.44, 0.04, -2.48, 0.03, 2.42, -0.05, -2.42, 0.02, 2.46, 0.04, -2.46, -0.04, 2.47, -0.01, -2.47, 0.01, 2.47, 0.0, -2.47, -0.0, 2.47, -0.0, -2.47, 0.0, 2.47, 0.0, -2.47, -0.0, 2.47, 0.0, -2.47, -0.0, 2.47, 0.0, -2.47, -0.0, 2.48, 0.0, -2.47, 0.0, 2.47, 0.0, -2.48, 0.0, 2.5, -0.01, -2.47, -0.02, 2.42, -0.06, -2.42, 0.05], "structure": {"cell_A": [[4.129, 4.129, 0.0], [-4.129, 4.129, 0.0], [0.0, 0.0, 60.48]], "symbols": "Ga As As In In As As Ga Ga As As In In As As Ga Ga As As In In As As Ga Ga As As In In As As Ga Co O Co O Co O Co O Co O Co O Co O Co O Co O Co O Co O Co O Co O Co O Co O Co O Co O Co O Co O Co O Co O Co O Co O Co O Co O Co O Co O Co O Co O Co O Co O Co O Co O Co O Co O Co O Co O Co O Co O Co O Co O Co O Co O Co O", "substrate_atoms": 32, "positions_from_the_learned_potential_A": [[-2.06, 6.19, 7.59], [2.06, 4.36, 7.62], [-2.07, 3.89, 7.63], [-0.0, 8.25, 9.31], [-0.0, 4.12, 9.32], [0.0, 6.19, 10.93], [-0.0, 2.06, 10.93], [2.06, 2.06, 12.29], [-2.06, 2.06, 12.29], [2.06, 4.13, 13.65], [-2.06, 4.13, 13.65], [0.0, 0.0, 15.25], [0.0, 4.13, 15.25], [0.0, 6.19, 16.85], [0.0, 2.06, 16.85], [2.06, 2.06, 18.22], [-2.06, 2.06, 18.22], [2.06, 4.13, 19.58], [-2.06, 4.13, 19.58], [0.0, 0.0, 21.18], [0.0, 4.13, 21.18], [0.0, 6.19, 22.78], [0.0, 2.06, 22.78], [2.06, 2.06, 24.14], [-2.06, 2.06, 24.14], [2.07, 4.13, 25.51], [-2.06, 4.12, 25.51], [0.0, 0.0, 27.09], [0.0, 4.13, 27.1], [-0.23, 6.2, 28.74], [0.24, 2.06, 28.74], [-2.06, 2.06, 29.28], [0.0, 6.21, 52.87], [-2.06, 2.08, 52.89], [2.06, 4.15, 52.87], [0.0, 0.02, 52.89], [-2.06, 2.08, 50.77], [2.06, 4.15, 50.75], [-0.0, 0.02, 50.77], [-0.0, 6.21, 50.75], [2.06, 4.15, 48.66], [0.0, 0.02, 48.64], [0.0, 6.21, 48.66], [-2.06, 2.09, 48.64], [0.0, 0.02, 46.54], [0.0, 6.22, 46.54], [-2.06, 2.09, 46.54], [2.07, 4.15, 46.54], [0.0, 6.21, 44.4], [-2.06, 2.08, 44.4], [2.07, 4.15, 44.4], [0.0, 0.02, 44.4], [-2.06, 2.08, 42.27], [2.07, 4.15, 42.27], [0.01, 0.02, 42.27], [0.01, 6.21, 42.27], [2.07, 4.14, 40.13], [0.01, 0.01, 40.13], [0.01, 6.21, 40.13], [-2.06, 2.08, 40.13], [0.01, 0.01, 37.99], [0.01, 6.2, 37.99], [-2.05, 2.08, 37.99], [2.08, 4.14, 37.99], [0.01, 6.2, 35.87], [-2.05, 2.08, 35.9], [2.07, 4.14, 35.87], [0.01, 0.01, 35.89], [-2.05, 2.07, 33.81], [2.07, 4.16, 33.78], [-4.12, 4.14, 33.74], [0.03, 6.2, 33.78], [0.07, 2.07, 31.54], [-4.12, 4.14, 31.69], [-2.06, 4.19, 31.67], [-2.06, 2.07, 31.35], [-2.06, 4.15, 52.87], [0.0, 4.15, 52.89], [0.0, 2.08, 52.87], [2.06, 2.08, 52.89], [-0.0, 4.15, 50.77], [-0.0, 2.08, 50.75], [2.06, 2.08, 50.77], [-2.06, 4.15, 50.75], [0.0, 2.08, 48.66], [2.06, 2.08, 48.64], [-2.06, 4.15, 48.66], [0.0, 4.15, 48.64], [2.07, 2.09, 46.54], [-2.06, 4.15, 46.54], [0.0, 4.15, 46.54], [0.0, 2.09, 46.54], [-2.06, 4.15, 44.4], [0.0, 4.15, 44.4], [0.0, 2.08, 44.4], [2.07, 2.08, 44.4], [0.01, 4.15, 42.27], [0.01, 2.08, 42.27], [2.07, 2.08, 42.27], [-2.06, 4.15, 42.27], [0.01, 2.08, 40.13], [2.07, 2.08, 40.13], [-2.06, 4.14, 40.13], [0.01, 4.14, 40.13], [2.08, 2.08, 37.99], [-2.05, 4.14, 37.99], [0.01, 4.14, 37.99], [0.01, 2.08, 37.99], [-2.05, 4.14, 35.87], [0.01, 4.14, 35.89], [0.01, 2.07, 35.87], [2.07, 2.08, 35.88], [0.01, 4.14, 33.74], [-0.01, 2.07, 33.78], [-2.05, 6.2, 33.77], [-2.05, 4.11, 33.78], [2.07, 4.09, 31.67], [2.07, 2.07, 31.75], [-0.05, 6.2, 31.54], [0.01, 4.14, 31.69]], "relaxed_positions_A": [[-2.06, 6.19, 7.59], [2.06, 4.36, 7.62], [-2.07, 3.89, 7.63], [-0.0, 8.25, 9.31], [-0.0, 4.12, 9.32], [0.0, 6.19, 10.93], [-0.0, 2.06, 10.93], [2.06, 2.06, 12.29], [-2.06, 2.06, 12.29], [2.06, 4.13, 13.65], [-2.06, 4.13, 13.65], [0.0, 0.0, 15.25], [0.0, 4.13, 15.25], [0.0, 6.19, 16.85], [0.0, 2.06, 16.85], [2.06, 2.06, 18.22], [-2.06, 2.06, 18.22], [2.06, 4.13, 19.58], [-2.06, 4.13, 19.58], [0.0, 0.0, 21.18], [0.0, 4.13, 21.18], [0.0, 6.19, 22.78], [0.0, 2.06, 22.78], [2.06, 2.06, 24.14], [-2.06, 2.06, 24.14], [2.07, 4.14, 25.51], [-2.06, 4.12, 25.51], [0.0, -0.0, 27.13], [0.0, 4.13, 27.12], [-0.23, 6.19, 28.78], [0.23, 2.07, 28.77], [-2.06, 2.06, 29.3], [-0.02, 6.23, 52.94], [-2.08, 2.1, 52.95], [2.05, 4.16, 52.94], [-0.02, 0.03, 52.95], [-2.08, 2.1, 50.83], [2.05, 4.16, 50.82], [-0.02, 0.03, 50.84], [-0.02, 6.23, 50.82], [2.05, 4.16, 48.73], [-0.02, 0.04, 48.71], [-0.02, 6.23, 48.73], [-2.08, 2.1, 48.71], [-0.02, 0.04, 46.61], [-0.02, 6.23, 46.61], [-2.08, 2.1, 46.61], [2.05, 4.17, 46.61], [-0.01, 6.23, 44.47], [-2.08, 2.1, 44.47], [2.05, 4.16, 44.47], [-0.01, 0.03, 44.47], [-2.08, 2.1, 42.33], [2.05, 4.16, 42.33], [-0.01, 0.03, 42.33], [-0.01, 6.22, 42.33], [2.06, 4.16, 40.19], [-0.01, 0.03, 40.19], [-0.01, 6.22, 40.19], [-2.07, 2.09, 40.19], [-0.01, 0.03, 38.05], [-0.01, 6.22, 38.05], [-2.07, 2.09, 38.05], [2.06, 4.16, 38.05], [0.01, 6.21, 35.89], [-2.06, 2.08, 35.93], [2.07, 4.15, 35.91], [0.0, 0.02, 35.9], [-2.05, 2.06, 33.75], [2.08, 4.17, 33.74], [-4.12, 4.14, 33.73], [0.04, 6.2, 33.74], [0.11, 2.06, 31.4], [-4.11, 4.14, 31.66], [-2.02, 4.15, 31.64], [-2.06, 2.07, 31.25], [-2.08, 4.16, 52.94], [-0.02, 4.16, 52.95], [-0.02, 2.1, 52.94], [2.05, 2.1, 52.95], [-0.02, 4.16, 50.83], [-0.02, 2.1, 50.82], [2.05, 2.1, 50.84], [-2.08, 4.16, 50.82], [-0.02, 2.1, 48.73], [2.05, 2.1, 48.71], [-2.08, 4.16, 48.73], [-0.02, 4.16, 48.71], [2.05, 2.1, 46.61], [-2.08, 4.17, 46.61], [-0.02, 4.17, 46.61], [-0.02, 2.1, 46.61], [-2.08, 4.16, 44.47], [-0.01, 4.16, 44.47], [-0.01, 2.1, 44.47], [2.05, 2.1, 44.47], [-0.01, 4.16, 42.33], [-0.01, 2.1, 42.33], [2.05, 2.1, 42.33], [-2.08, 4.16, 42.33], [-0.01, 2.09, 40.19], [2.06, 2.09, 40.19], [-2.07, 4.16, 40.19], [-0.01, 4.16, 40.19], [2.06, 2.09, 38.05], [-2.07, 4.16, 38.05], [-0.01, 4.16, 38.05], [-0.01, 2.09, 38.05], [-2.06, 4.14, 35.91], [0.0, 4.14, 35.9], [-0.0, 2.08, 35.89], [2.07, 2.08, 35.89], [0.01, 4.14, 33.74], [-0.01, 2.08, 33.74], [-2.06, 6.2, 33.78], [-2.06, 4.1, 33.75], [2.06, 4.12, 31.65], [2.08, 2.07, 31.76], [-0.08, 6.22, 31.42], [0.01, 4.13, 31.63]], "largest_force_eV_per_A": 0.072}, "notes_on_the_results": {"warnings": ["InGaAs₂'s bare levels, and so the dipole, are those of its partly filled plane, and may be far from a real surface's. So may the line-up, where the crystals hardly bond.", "CoO's d shells can be filled in several ways of nearly equal energy, and no lower one was sought, in the bulk or in a slab. Its gap and the work are less sure for that.", "Alone, the slab of InGaAs₂ has rearranged, moving an atom of Ga by 1.2 Å, much as in the joined cell. Its bare levels are that slab's, and the work is measured against it.", "Another arrangement ties with the reported one, so its values could have come first."], "why_null": "Values of other_endings that aren't known to be sound are left out."}, "run_times": ["structure search with the learned potential PET-MAD and D3 (120 atoms): 219 s on 16 vCPUs (AMD EPYC).", "r²SCAN+rVV10 potentials and edges of a bulk crystal in our DFT code, 2 runs (4 atoms): 6 to 25 s each on 16 vCPUs (AMD EPYC).", "HSE06 band edges of a bulk crystal in our DFT code, 2 runs (4 atoms): 7 to 16 s each on 16 vCPUs (AMD EPYC, Intel Xeon).", "r²SCAN+rVV10 relaxation of a slab in our DFT code, 6 runs (32 to 120 atoms): 61 to 4,210 s each on 16 vCPUs (Intel Xeon).", "r²SCAN+rVV10 single point of a slab in our DFT code, 5 runs (32 to 120 atoms): 25 to 930 s each on 16 vCPUs (AMD EPYC, Intel Xeon).", "structure search with the learned potential PET-MAD and D3 (120 atoms): 340 s on 16 vCPUs (AMD EPYC).", "r²SCAN+rVV10 single point of a slab, with spin, in our DFT code, 2 runs (88 to 120 atoms): 356 to 2,046 s each on 16 vCPUs (Intel Xeon).", "r²SCAN+rVV10 single point of a slab in our DFT code, 3 runs (32 atoms): 33 to 145 s each on 8 vCPUs (AMD EPYC, Intel Xeon).", "potentials and band edges of a bulk crystal in our DFT code, in r²SCAN+rVV10, 2 runs (4 atoms): 7 to 8 s each on 16 vCPUs (Intel Xeon).", "r²SCAN+rVV10 relaxation of a slab in our DFT code, 2 runs (120 atoms): 1,694 to 3,668 s each on 32 vCPUs (AMD EPYC, Intel Xeon).", "r²SCAN+rVV10 single point of a slab, with spin, in our DFT code, 2 runs (120 atoms): 461 to 836 s each on 32 vCPUs (Intel Xeon).", "r²SCAN+rVV10 relaxation of a slab in our DFT code, 2 runs (32 atoms): 242 to 265 s each on 8 vCPUs (Intel Xeon).", "energies of bare slabs, with their faces cut and relaxed, in the learned potential PET-MAD with D3, 2 runs (32 atoms): 31 to 35 s each on 4 vCPUs (AMD EPYC).", "HSE06 band edges of InGaAs₂, at listed points and over the zone, in our DFT code (4 atoms): 11 s on 16 vCPUs (Intel Xeon).", "HSE06 band edges of CoO, at listed points and over the zone, in our DFT code (4 atoms): 13 s on 16 vCPUs (Intel Xeon)."]}